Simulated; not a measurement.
{"material": "P6₃/m LaBr₃(10-11) on C2/c V₂Se₉(110)", "family": "junctions of semiconductors and insulators", "design": {"substrate": "V2Se9", "film": "LaBr3", "fit": 1}, "method": "One abrupt interface between two stoichiometric slabs in vacuum, at 0 K, with the film strained to the substrate. Indices are on the axes of each space group's standard setting. Each crystal was relaxed beforehand in r²SCAN+rVV10 in VASP. The learned potential PET-MAD ranked its faces and endings, and with D3 chose the arrangement, and but for magnetic metals and some other magnets set the film's thinning and inner displacements and each slab's far face, which DFT holds as they are. r²SCAN+rVV10 in our DFT code (PAW, 480 eV, dipole correction) relaxed up to 6 Å on each side of the interface, and the same atoms of each slab alone, for up to three pairs of endings. The values are those of the pair with the highest work of separation less the cost of its two cuts, which is the potential's less what the bare slabs gain in DFT. Band edges are those of the unstrained bulk crystals in HSE06, plus any spin–orbit shift from r²SCAN in VASP, lined up by the atoms' potentials in each slab's middle, and followed to the interface along any field there.", "check_against_measurements": {"summary": "The valence offsets were compared with published measurements on 103 pairs, whatever face was measured, and the conduction offsets on 40, many of them derived from measured gaps. They were 0.91 and 0.93 eV off (root mean square). Half of the valence offsets were within 0.38 eV, but 19 missed by over 1 eV, and the worst by 3.9 eV. Sorted afterwards, those with a face that is said to be made neutral by a partly filled plane, or with a warning of a field, did no better than predicting no change, and those with a gap of over 6 eV were about 1.2 eV off. The work and the dipole are unchecked. About a fifth of the library was added after this comparison: most of its magnets, ordered alloys and semimetals, every crystal of over 24 atoms, and those with Pr, Nd or a noble gas.", "properties": {"valence offset": {"bar": "missed, with a mean error in a change of 0.92 eV, against a bar of 0.35 and 1.76 for predicting no change", "least_change_taken_as_resolved": "0.95 eV"}, "conduction offset": {"bar": "missed, with a mean error in a change of 0.70 eV, against a bar of 0.35 and 1.42 for predicting no change", "least_change_taken_as_resolved": "0.95 eV"}}}, "warnings": ["Nothing tests how far the two crystals would react in time, or whether this interface could be grown. Other faces, endings or oxygen contents can give very different values."], "caution": "Some of these results are doubtful; see the notes after them.", "substrate": {"formula": "V2Se9", "space_group": "C2/c", "lattice_lengths_A": [10.542, 12.554, 8.15], "face": "(110)", "cells_in_the_ending": 1, "outer_planes_before_relaxing": "Se, Se at 0.7 Å, VSe at 1.1 Å, Se₄ at 2.4 Å (the cut goes through a plane of Se₂, and leaves it partly filled, with Se)", "on_the_relaxed_bare_face": "each element's outermost atom lies at a depth of 0.0 Å for Se and 1.7 Å for V", "hse06_gap_eV": 1.53, "r2scan_rvv10_gap_without_spin_orbit_coupling_eV": 0.8, "spin_orbit_coupling_included": true, "bare_ionisation_energy_eV": 5.75, "bare_electron_affinity_eV": 4.21}, "film": {"formula": "LaBr3", "space_group": "P6_3/m", "lattice_lengths_A": [7.973, 7.973, 4.515], "face": "(10-11)", "cells_in_the_ending": 1, "outer_planes_before_relaxing": "Br, Br at 0.4 Å, LaBr at 1.3 Å, LaBr at 2.1 Å", "on_the_relaxed_bare_face": "each element's outermost atom lies at a depth of 0.0 Å for Br and 1.4 Å for La", "note": "The lattice lengths are the unstrained crystal's, and the bare levels the strained film's.", "hse06_gap_eV": 4.4, "r2scan_rvv10_gap_without_spin_orbit_coupling_eV": 3.61, "spin_orbit_coupling_included": true, "bare_ionisation_energy_eV": 7.69, "bare_electron_affinity_eV": 3.29}, "fit": "2 cells of LaBr₃(10-11) on 2 of V₂Se₉(110), with [1-210] along [001], in 133.3 Å² and 212 atoms; the film is strained by +4.4% and −3.0% in the plane and −0.3% along its normal", "values": {"valence_offset_eV": -1.57, "conduction_offset_eV": 1.3, "work_of_separation_J_per_m2": 0.27, "shortest_distance_across_A": 2.93, "interface_dipole_eV": 0.37, "alignment": "straddling (type I), with the lower conduction edge in V₂Se₉ and the higher valence edge in V₂Se₉"}, "standard_errors": {}, "definitions": {"valence_offset_eV": "The film's valence edge less the substrate's.", "conduction_offset_eV": "The film's conduction edge less the substrate's.", "work_of_separation_J_per_m2": "The energy to part the interface into two relaxed slabs, with the film still strained.", "shortest_distance_across_A": "The shortest distance between an atom of the substrate and one of the film.", "interface_dipole_eV": "How far joining raises the film's levels against the substrate's, from where a common vacuum level puts them."}, "search": ["the learned potential PET-MAD, with D3's dispersion, relaxed 32 placings, and has a work of separation of 0.31 J/m² for this one", "V₂Se₉ ends, before relaxing and in one cell of its face, in Se, Se at 0.7 Å, VSe at 1.1 Å, Se₄ at 2.4 Å (the cut goes through a plane of Se₂, and leaves it partly filled, with Se)", "LaBr₃ ends, before relaxing and in one cell of its face, in Br, Br at 0.4 Å, LaBr at 1.3 Å, LaBr at 2.1 Å"], "other_endings": [], "bonding": "shortest distance across 2.93 Å (Br–V, the film's atom first); contacts within 1.17 times their covalent radii and 0.7 Å of both atoms' shortest: Br–V 1.5 per nm² at 2.93–3.09 Å, La–Se 2.3 per nm² at 3.05–3.29 Å", "structure": {"cell_A": [[8.15, 0.0, 0.0], [-1.11, 16.356, 0.0], [0.0, 0.0, 57.6]], "symbols": "Se Se V Se Se Se Se Se V Se Se Se Se V Se Se Se Se Se V Se Se Se Se V Se Se Se Se Se V Se Se Se Se V Se Se Se Se Se V Se Se Se Se V Se Se Se Se Se V Se Se Se Se V Se Se Se Se Se V Se Se Se Se V Se Se Se Se Se V Se Se Se Se V Se Se Se Se Se V Se Se Se Se V Se Se Se Se Se V Se Se Se Se V Se Se Se Se Se V Se Se Se Se V Se Se Se Se Se V Se Se Se Se V Se Se Se Se Se V Se Se Br Br Br La La Br Br Br Br Br Br La La Br Br Br Br Br Br La La Br Br Br Br Br Br La La Br Br Br Br Br Br La La Br Br Br Br Br Br La La Br Br Br Br Br Br La La Br Br Br Br Br Br La La Br Br Br Br Br Br La La Br Br Br Br Br Br La La Br Br Br", "substrate_atoms": 132, "positions_from_the_learned_potential_A": [[5.01, 5.8, 7.13], [3.11, 3.16, 7.97], [5.43, 4.1, 8.8], [7.03, 5.81, 8.24], [1.71, 4.21, 9.55], [5.54, 1.68, 9.13], [2.64, 7.87, 9.71], [1.18, 0.81, 9.68], [3.16, 2.19, 10.32], [7.37, 3.02, 9.94], [4.41, 4.62, 10.75], [0.35, 6.11, 11.81], [6.15, 7.09, 11.82], [2.14, 0.2, 11.93], [4.25, 1.51, 12.47], [2.25, 2.63, 12.62], [7.84, 0.73, 12.77], [2.79, 6.32, 12.78], [6.31, 4.3, 13.94], [7.31, 6.61, 14.05], [1.61, 7.54, 14.41], [0.14, 4.53, 15.09], [5.24, 7.46, 15.19], [3.77, 4.44, 15.87], [6.21, 5.37, 16.24], [7.22, 7.68, 16.34], [2.58, 5.66, 17.5], [6.24, 3.07, 17.51], [3.7, 1.15, 17.71], [1.72, 2.32, 17.73], [3.79, 3.6, 18.36], [7.42, 4.9, 18.42], [5.0, 5.89, 18.47], [0.93, 7.55, 19.86], [7.21, 0.36, 19.91], [2.69, 1.66, 19.97], [4.77, 2.94, 20.6], [2.79, 4.11, 20.62], [0.25, 2.19, 20.82], [3.35, 7.78, 20.82], [6.86, 5.75, 21.99], [-0.28, 8.07, 22.09], [2.72, 0.82, 22.46], [0.69, 5.98, 23.14], [6.35, 0.74, 23.24], [4.32, 5.9, 23.92], [6.77, 6.83, 24.28], [0.18, 0.96, 24.39], [3.2, 7.14, 25.57], [6.81, 4.57, 25.56], [4.25, 2.67, 25.67], [2.28, 3.81, 25.88], [4.38, 5.07, 26.43], [-0.17, 6.36, 26.51], [5.56, 7.36, 26.52], [2.26, 0.76, 27.76], [7.72, 1.97, 28.12], [3.36, 3.1, 28.0], [5.42, 4.37, 28.63], [3.45, 5.54, 28.74], [0.99, 3.58, 29.07], [4.55, 0.96, 28.66], [6.68, 7.94, 30.39], [1.08, 1.17, 29.88], [3.5, 1.97, 30.47], [0.39, 8.38, 31.74], [4.46, 13.97, 7.13], [2.55, 11.34, 7.97], [4.87, 12.27, 8.8], [6.47, 13.99, 8.24], [1.16, 12.38, 9.55], [4.99, 9.85, 9.13], [2.08, 16.05, 9.71], [0.62, 8.99, 9.68], [2.61, 10.36, 10.32], [6.81, 11.2, 9.94], [3.86, 12.8, 10.75], [-0.2, 14.29, 11.81], [5.59, 15.27, 11.82], [1.58, 8.38, 11.93], [3.69, 9.69, 12.47], [1.7, 10.81, 12.62], [7.29, 8.91, 12.77], [2.24, 14.5, 12.78], [5.76, 12.47, 13.94], [6.76, 14.79, 14.05], [1.06, 15.72, 14.41], [-0.42, 12.7, 15.09], [4.69, 15.63, 15.19], [3.21, 12.62, 15.87], [5.66, 13.55, 16.24], [6.66, 15.86, 16.34], [2.03, 13.84, 17.5], [5.69, 11.25, 17.51], [3.14, 9.33, 17.71], [1.17, 10.5, 17.73], [3.24, 11.78, 18.36], [6.87, 13.08, 18.42], [4.45, 14.07, 18.47], [0.37, 15.73, 19.86], [6.66, 8.54, 19.91], [2.14, 9.84, 19.97], [4.21, 11.12, 20.6], [2.24, 12.29, 20.62], [-0.31, 10.37, 20.82], [2.79, 15.96, 20.82], [6.31, 13.93, 21.99], [-0.84, 16.24, 22.09], [2.17, 9.0, 22.46], [0.14, 14.16, 23.14], [5.8, 8.91, 23.24], [3.77, 14.08, 23.92], [6.21, 15.01, 24.28], [-0.38, 9.14, 24.39], [2.53, 15.28, 25.49], [6.21, 12.73, 25.52], [3.7, 10.71, 25.92], [1.72, 11.85, 25.79], [3.76, 13.21, 26.38], [-0.81, 14.54, 26.49], [5.01, 15.5, 26.5], [1.36, 9.04, 28.2], [6.87, 10.35, 27.95], [2.56, 11.38, 28.1], [4.7, 12.54, 28.62], [2.79, 13.83, 28.59], [0.1, 12.1, 28.71], [3.44, 9.31, 29.34], [6.63, 15.76, 30.04], [-0.08, 10.03, 30.08], [2.29, 10.87, 30.7], [0.61, 15.08, 30.65], [-0.61, 12.34, 50.47], [5.55, 16.02, 50.42], [4.14, 11.21, 49.92], [1.37, 10.63, 49.0], [5.34, 13.67, 48.53], [2.14, 13.54, 48.29], [4.97, 0.06, 47.46], [7.28, 11.65, 47.02], [-0.79, 15.27, 46.84], [2.76, 10.58, 46.32], [4.47, 13.46, 45.55], [1.26, 13.17, 45.37], [5.24, 16.29, 44.74], [2.04, 15.97, 44.55], [0.25, 10.71, 43.79], [-0.92, 14.16, 43.36], [3.76, 9.56, 42.99], [2.6, 13.01, 42.56], [4.33, 15.92, 41.8], [1.13, 15.6, 41.61], [1.55, 10.56, 40.97], [6.5, 10.24, 40.79], [0.08, 13.16, 40.02], [0.03, 0.25, 39.59], [3.6, 12.01, 39.22], [2.43, 15.46, 38.79], [0.64, 10.19, 38.03], [5.59, 9.87, 37.84], [1.41, 13.01, 37.24], [6.36, 12.7, 37.06], [-0.05, 15.61, 36.39], [3.42, 10.94, 35.73], [3.44, 14.57, 35.6], [6.7, 9.82, 34.85], [0.48, 12.66, 34.28], [5.44, 12.66, 34.16], [1.16, 15.5, 33.61], [6.31, 15.34, 33.47], [6.37, 11.42, 31.54], [3.33, 13.91, 32.16], [4.02, 4.16, 50.47], [2.03, 7.84, 50.42], [0.62, 3.03, 49.92], [6.0, 2.45, 49.0], [1.82, 5.49, 48.53], [6.77, 5.36, 48.29], [0.34, 8.24, 47.46], [3.76, 3.47, 47.02], [3.84, 7.1, 46.84], [7.39, 2.4, 46.32], [0.95, 5.29, 45.55], [5.89, 4.99, 45.37], [1.72, 8.11, 44.74], [6.67, 7.79, 44.55], [4.88, 2.53, 43.79], [3.71, 5.98, 43.36], [0.24, 1.38, 42.99], [7.23, 4.83, 42.56], [0.81, 7.74, 41.8], [5.76, 7.42, 41.61], [6.18, 2.38, 40.97], [2.98, 2.06, 40.79], [4.71, 4.98, 40.02], [3.55, 8.43, 39.59], [0.08, 3.83, 39.22], [7.06, 7.28, 38.79], [5.27, 2.02, 38.03], [2.07, 1.7, 37.84], [6.07, 4.83, 37.26], [2.88, 4.55, 37.1], [4.64, 7.39, 36.18], [-0.03, 2.8, 35.78], [0.15, 6.45, 35.55], [3.34, 1.65, 34.94], [5.2, 4.39, 34.33], [2.04, 4.42, 34.2], [6.17, 7.16, 33.45], [3.32, 6.74, 32.57], [0.96, 1.84, 32.35], [-0.14, 5.06, 32.28]], "relaxed_positions_A": [[5.01, 5.8, 7.13], [3.11, 3.16, 7.97], [5.43, 4.1, 8.8], [7.03, 5.81, 8.24], [1.71, 4.21, 9.55], [5.54, 1.68, 9.13], [2.64, 7.87, 9.71], [1.18, 0.81, 9.68], [3.16, 2.19, 10.32], [7.37, 3.02, 9.94], [4.41, 4.62, 10.75], [0.35, 6.11, 11.81], [6.15, 7.09, 11.82], [2.14, 0.2, 11.93], [4.25, 1.51, 12.47], [2.25, 2.63, 12.62], [7.84, 0.73, 12.77], [2.79, 6.32, 12.78], [6.31, 4.3, 13.94], [7.31, 6.61, 14.05], [1.61, 7.54, 14.41], [0.14, 4.53, 15.09], [5.24, 7.46, 15.19], [3.77, 4.44, 15.87], [6.21, 5.37, 16.24], [7.22, 7.68, 16.34], [2.58, 5.66, 17.5], [6.24, 3.07, 17.51], [3.7, 1.15, 17.71], [1.72, 2.32, 17.73], [3.79, 3.6, 18.36], [7.42, 4.9, 18.42], [5.0, 5.89, 18.47], [0.93, 7.55, 19.86], [7.21, 0.36, 19.91], [2.69, 1.66, 19.97], [4.77, 2.94, 20.6], [2.79, 4.11, 20.62], [0.25, 2.19, 20.82], [3.35, 7.78, 20.82], [6.86, 5.75, 21.99], [-0.28, 8.07, 22.09], [2.72, 0.82, 22.46], [0.69, 5.98, 23.14], [6.35, 0.74, 23.24], [4.32, 5.9, 23.92], [6.77, 6.83, 24.28], [0.18, 0.96, 24.39], [3.15, 7.07, 25.6], [6.86, 4.57, 25.59], [4.39, 2.63, 25.78], [2.37, 3.72, 25.88], [4.43, 5.06, 26.44], [-0.15, 6.43, 26.46], [5.58, 7.38, 26.54], [2.12, 0.74, 27.54], [7.4, 2.33, 28.51], [3.46, 3.01, 28.07], [5.45, 4.44, 28.72], [3.41, 5.54, 28.64], [1.15, 3.67, 29.15], [4.94, 1.01, 28.79], [6.9, 7.93, 30.3], [1.17, 1.23, 29.54], [3.58, 1.98, 30.42], [0.46, 8.48, 31.78], [4.46, 13.97, 7.13], [2.55, 11.34, 7.97], [4.87, 12.27, 8.8], [6.47, 13.99, 8.24], [1.16, 12.38, 9.55], [4.99, 9.85, 9.13], [2.08, 16.05, 9.71], [0.62, 8.99, 9.68], [2.61, 10.36, 10.32], [6.81, 11.2, 9.94], [3.86, 12.8, 10.75], [-0.2, 14.29, 11.81], [5.59, 15.27, 11.82], [1.58, 8.38, 11.93], [3.69, 9.69, 12.47], [1.7, 10.81, 12.62], [7.29, 8.91, 12.77], [2.24, 14.5, 12.78], [5.76, 12.47, 13.94], [6.76, 14.79, 14.05], [1.06, 15.72, 14.41], [-0.42, 12.7, 15.09], [4.69, 15.63, 15.19], [3.21, 12.62, 15.87], [5.66, 13.55, 16.24], [6.66, 15.86, 16.34], [2.03, 13.84, 17.5], [5.69, 11.25, 17.51], [3.14, 9.33, 17.71], [1.17, 10.5, 17.73], [3.24, 11.78, 18.36], [6.87, 13.08, 18.42], [4.45, 14.07, 18.47], [0.37, 15.73, 19.86], [6.66, 8.54, 19.91], [2.14, 9.84, 19.97], [4.21, 11.12, 20.6], [2.24, 12.29, 20.62], [-0.31, 10.37, 20.82], [2.79, 15.96, 20.82], [6.31, 13.93, 21.99], [-0.84, 16.24, 22.09], [2.17, 9.0, 22.46], [0.14, 14.16, 23.14], [5.8, 8.91, 23.24], [3.77, 14.08, 23.92], [6.21, 15.01, 24.28], [-0.38, 9.14, 24.39], [2.56, 15.27, 25.54], [6.23, 12.73, 25.53], [3.7, 10.73, 25.99], [1.73, 11.9, 25.85], [3.79, 13.24, 26.41], [-0.75, 14.57, 26.45], [5.0, 15.52, 26.49], [1.58, 8.94, 28.18], [6.93, 10.37, 27.97], [2.59, 11.4, 28.18], [4.74, 12.59, 28.65], [2.83, 13.89, 28.59], [0.14, 12.11, 28.82], [3.64, 9.35, 29.32], [6.59, 15.9, 29.9], [0.2, 9.93, 29.91], [2.42, 10.89, 30.71], [0.55, 15.18, 30.53], [-0.63, 12.34, 50.4], [5.52, 16.01, 50.35], [4.12, 11.2, 49.86], [1.34, 10.62, 48.94], [5.32, 13.67, 48.47], [2.11, 13.54, 48.22], [4.95, 0.06, 47.4], [7.26, 11.65, 46.96], [-0.81, 15.27, 46.77], [2.74, 10.57, 46.26], [4.44, 13.46, 45.49], [1.23, 13.17, 45.3], [5.21, 16.29, 44.67], [2.01, 15.97, 44.49], [0.23, 10.7, 43.72], [-0.94, 14.15, 43.29], [3.74, 9.55, 42.92], [2.57, 13.0, 42.49], [4.3, 15.92, 41.73], [1.1, 15.6, 41.54], [1.53, 10.56, 40.9], [6.48, 10.24, 40.72], [0.06, 13.15, 39.96], [0.0, 0.25, 39.53], [3.57, 12.0, 39.16], [2.41, 15.45, 38.72], [0.62, 10.19, 37.96], [5.57, 9.87, 37.78], [1.38, 13.0, 37.13], [6.33, 12.7, 37.01], [-0.11, 15.6, 36.32], [3.38, 10.89, 35.66], [3.41, 14.55, 35.56], [6.74, 9.76, 34.87], [0.44, 12.64, 34.18], [5.41, 12.63, 34.05], [1.1, 15.53, 33.5], [6.26, 15.32, 33.37], [6.12, 11.25, 31.58], [3.25, 13.88, 32.13], [4.0, 4.16, 50.4], [2.0, 7.84, 50.35], [0.6, 3.03, 49.86], [5.97, 2.45, 48.94], [1.8, 5.49, 48.47], [6.74, 5.36, 48.22], [0.32, 8.23, 47.4], [3.74, 3.47, 46.96], [3.82, 7.09, 46.77], [7.37, 2.4, 46.26], [0.92, 5.28, 45.49], [5.86, 4.99, 45.3], [1.69, 8.11, 44.67], [6.64, 7.79, 44.49], [4.86, 2.52, 43.72], [3.69, 5.97, 43.29], [0.22, 1.37, 42.92], [7.2, 4.83, 42.49], [0.78, 7.74, 41.73], [5.73, 7.42, 41.54], [6.16, 2.38, 40.9], [2.96, 2.06, 40.72], [4.69, 4.97, 39.96], [3.52, 8.42, 39.53], [0.05, 3.82, 39.16], [7.04, 7.28, 38.72], [5.25, 2.01, 37.96], [2.05, 1.69, 37.78], [6.05, 4.82, 37.16], [2.84, 4.53, 37.0], [4.6, 7.36, 36.11], [-0.07, 2.74, 35.75], [0.13, 6.39, 35.49], [3.38, 1.58, 34.96], [5.23, 4.34, 34.27], [2.0, 4.27, 34.07], [6.17, 7.13, 33.41], [3.37, 6.67, 32.49], [1.02, 1.87, 32.4], [-0.17, 5.08, 32.19]], "largest_force_eV_per_A": 0.036}, "notes_on_the_results": {"warnings": ["Alone, the slab of V₂Se₉ has states deep in its gap, as a face that isn't fully reconstructed does. Its bare levels, the dipole and the work may therefore be far from a real surface's, and so may the line-up where the crystals hardly bond.", "The joined cell has next to no gap in r²SCAN, so the offsets depend on how the states there are filled.", "The joined cell has rearranged, moving an atom of Se in V₂Se₉ by 1.4 Å and an atom of Br in LaBr₃ by 2.4 Å, and another search could end elsewhere.", "The crystals have begun to react or mix, and the values include that. These atoms have lost at least half of their shortest bonds to their own crystal, and are bonded to the other: 1 Br of LaBr₃ (from La to V)."]}, "run_times": ["structure search with the learned potential PET-MAD and D3 (212 atoms): 358 s on 16 vCPUs (AMD EPYC).", "r²SCAN+rVV10 potentials and edges of a bulk crystal in our DFT code, 2 runs (8 to 22 atoms): 8 to 25 s each on 16 vCPUs (AMD EPYC, Intel Xeon).", "HSE06 band edges of a bulk crystal in our DFT code (22 atoms): 12 s on 60 vCPUs (AMD EPYC).", "HSE06 band edges of a bulk crystal in our DFT code (8 atoms): 10 s on 16 vCPUs (AMD EPYC).", "r²SCAN+rVV10 relaxation of a slab in our DFT code, 4 runs (80 to 212 atoms): 76 to 3,665 s each on 16 vCPUs (Intel Xeon).", "r²SCAN+rVV10 single point of a slab in our DFT code (212 atoms): 573 s on 60 vCPUs (Intel Xeon).", "r²SCAN+rVV10 single point of a slab in our DFT code, 2 runs (80 to 132 atoms): 77 to 227 s each on 16 vCPUs (Intel Xeon)."]}